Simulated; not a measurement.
{"material": "I4/mmm Ca₄As₂O(001) on P-4m2 InGaSb₂(001) [zincblende (100)]", "family": "junctions of semiconductors and insulators", "design": {"substrate": "InGaSb2", "film": "Ca4As2O", "fit": 1}, "method": "One abrupt interface between two stoichiometric slabs in vacuum, at 0 K, with the film strained to the substrate. Indices are on the axes of each space group's standard setting. Each crystal was relaxed beforehand in r²SCAN+rVV10 in VASP. The learned potential PET-MAD ranked its faces and endings, and with D3 chose the arrangement, and but for magnetic metals and some other magnets set the film's thinning and inner displacements and each slab's far face, which DFT holds as they are. r²SCAN+rVV10 in our DFT code (PAW, 480 eV, dipole correction) relaxed up to 6 Å on each side of the interface, and the same atoms of each slab alone, for up to three pairs of endings. The values are those of the pair with the highest work of separation less the cost of its two cuts, which is the potential's less what the bare slabs gain in DFT. Band edges are those of the unstrained bulk crystals in HSE06, plus any spin–orbit shift from r²SCAN in VASP, lined up by the atoms' potentials in each slab's middle, and followed to the interface along any field there.", "check_against_measurements": {"summary": "The valence offsets were compared with published measurements on 103 pairs, whatever face was measured, and the conduction offsets on 40, many of them derived from measured gaps. They were 0.91 and 0.93 eV off (root mean square). Half of the valence offsets were within 0.38 eV, but 19 missed by over 1 eV, and the worst by 3.9 eV. Sorted afterwards, those with a face that is said to be made neutral by a partly filled plane, or with a warning of a field, did no better than predicting no change, and those with a gap of over 6 eV were about 1.2 eV off. The work and the dipole are unchecked. About a fifth of the library was added after this comparison: most of its magnets, ordered alloys and semimetals, every crystal of over 24 atoms, and those with Pr, Nd or a noble gas.", "properties": {"valence offset": {"bar": "missed, with a mean error in a change of 0.92 eV, against a bar of 0.35 and 1.76 for predicting no change", "least_change_taken_as_resolved": "0.95 eV"}, "conduction offset": {"bar": "missed, with a mean error in a change of 0.70 eV, against a bar of 0.35 and 1.42 for predicting no change", "least_change_taken_as_resolved": "0.95 eV"}}}, "warnings": ["Under this face, InGaSb₂'s ordered cell has planes with unlike shares of In and Ga, where a random alloy's are alike. So its bare levels and the values belong to this ordering and ending, and needn't be the alloy's.", "InGaSb₂ is a small ordered cell, which stands for a crystal whose mixed atoms are usually disordered. Its gap and band edges may differ from a random one's by a few tenths of an eV.", "Nothing tests how far the two crystals would react in time, or whether this interface could be grown. Other faces, endings or oxygen contents can give very different values."], "caution": "Some of these results are doubtful; see the notes after them.", "substrate": {"formula": "InGaSb2", "space_group": "P-4m2", "lattice_lengths_A": [4.445, 4.445, 6.388], "face": "(001)", "cells_in_the_ending": 2, "outer_planes_before_relaxing": "In, Sb₂ at 1.7 Å", "on_the_relaxed_bare_face": "each element's outermost atom lies at a depth of 0.0 Å for In, 0.3 Å for Sb and 1.9 Å for Ga", "hse06_gap_eV": 0.11, "r2scan_rvv10_gap_without_spin_orbit_coupling_eV": 0.06, "spin_orbit_coupling_included": true, "bare_ionisation_energy_eV": 4.11, "bare_electron_affinity_eV": 3.99}, "film": {"formula": "Ca4As2O", "space_group": "I4/mmm", "lattice_lengths_A": [4.53, 4.53, 15.358], "face": "(001)", "cells_in_the_ending": 1, "outer_planes_before_relaxing": "Ca, As at 0.5 Å, Ca₂O at 2.6 Å", "on_the_relaxed_bare_face": "each element's outermost atom lies at a depth of 0.0 Å for Ca, 0.4 Å for As and 2.5 Å for O", "note": "The lattice lengths are the unstrained crystal's, and the bare levels the strained film's.", "hse06_gap_eV": 1.86, "r2scan_rvv10_gap_without_spin_orbit_coupling_eV": 1.55, "spin_orbit_coupling_included": true, "bare_ionisation_energy_eV": 3.73, "bare_electron_affinity_eV": 1.87}, "fit": "2 cells of Ca₄As₂O(001) on 2 of InGaSb₂(001), with [110] along [110], in 39.5 Å² and 74 atoms; the film is strained by −1.9% and −1.9% in the plane and +1.1% along its normal", "values": {"valence_offset_eV": -0.97, "conduction_offset_eV": 0.78, "work_of_separation_J_per_m2": 0.89, "shortest_distance_across_A": 2.74, "interface_dipole_eV": -1.34, "alignment": "straddling (type I), with the lower conduction edge in InGaSb₂ and the higher valence edge in InGaSb₂"}, "standard_errors": {"work_of_separation_J_per_m2": 0.03, "valence_offset_eV": 0.06, "conduction_offset_eV": 0.06, "interface_dipole_eV": 0.07, "shortest_distance_across_A": 0.13}, "definitions": {"valence_offset_eV": "The film's valence edge less the substrate's.", "conduction_offset_eV": "The film's conduction edge less the substrate's.", "work_of_separation_J_per_m2": "The energy to part the interface into two relaxed slabs, with the film still strained.", "shortest_distance_across_A": "The shortest distance between an atom of the substrate and one of the film.", "interface_dipole_eV": "How far joining raises the film's levels against the substrate's, from where a common vacuum level puts them.", "standard_errors": "Rough allowances for tied endings, a field in a slab, charge in r²SCAN's bands or a semimetal's gap on the k-mesh. They aren't statistical, and leave out the method's own error."}, "search": ["the learned potential PET-MAD, with D3's dispersion, relaxed 32 placings of 2 pairs of endings, and has a work of separation of 0.95 J/m² for this one", "InGaSb₂(001) is made neutral by a partly filled outer plane, and ends, before relaxing and in 2 cells of its face, in In, Sb₂ at 1.7 Å", "Ca₄As₂O ends, before relaxing and in one cell of its face, in Ca, As at 0.5 Å, Ca₂O at 2.6 Å", "InGaSb₂'s indices are on its ordered cell's axes, and its (001) is the (100) face of its parent zincblende"], "other_endings": ["in the same DFT with InGaSb₂ ending in Ga, Sb₂ at 1.5 Å, which ranks 0.02 J/m² behind: valence offset −0.85 eV, conduction offset +0.90 eV, dipole −1.47 eV and work of separation 0.83 J/m², with a bare ionisation energy of 4.36 eV for InGaSb₂ and As–Ga nearest across (its joined cell's furthest atom, of Ga, moved 0.63 Å; less sure, for a rearranged bare slab)", "another pair of endings ties with the first, in this ranking or in the potential's alone, so its values could have come first"], "bonding": "shortest distance across 2.74 Å (As–In, the film's atom first); contacts within 1.17 times their covalent radii and 0.7 Å of both atoms' shortest: As–In 2.5 per nm² at 2.74 Å, Ca–Sb 5.1 per nm² at 3.19 Å", "structure": {"cell_A": [[4.445, 4.445, 0.0], [-4.445, 4.445, 0.0], [0.0, 0.0, 60.48]], "symbols": "In Sb Sb Ga Ga Sb Sb In In Sb Sb Ga Ga Sb Sb In In Sb Sb Ga Ga Sb Sb In In Sb Sb Ga Ga Sb Sb In Ca As Ca Ca O As Ca Ca As Ca Ca O As Ca Ca As Ca Ca O As Ca Ca As Ca Ca O As Ca Ca As Ca Ca O As Ca Ca As Ca Ca O As Ca", "substrate_atoms": 32, "positions_from_the_learned_potential_A": [[-0.0, 0.01, 7.18], [-0.0, 6.23, 7.33], [-0.0, 2.68, 7.33], [2.22, 2.23, 8.88], [-2.23, 2.23, 8.88], [2.25, 4.45, 10.41], [-2.24, 4.45, 10.41], [0.0, 0.0, 12.1], [0.0, 4.44, 12.1], [0.0, 6.67, 13.81], [0.0, 2.22, 13.81], [2.22, 2.22, 15.3], [-2.22, 2.22, 15.3], [2.22, 4.44, 16.79], [-2.22, 4.44, 16.79], [0.0, 0.0, 18.49], [0.0, 4.44, 18.49], [0.0, 6.67, 20.2], [0.0, 2.22, 20.2], [2.22, 2.22, 21.69], [-2.22, 2.22, 21.69], [2.22, 4.44, 23.17], [-2.22, 4.44, 23.17], [0.0, 0.0, 24.88], [0.0, 4.44, 24.88], [-0.01, 6.64, 26.56], [-0.0, 2.24, 26.59], [-2.2, 6.6, 28.07], [2.18, 6.6, 28.07], [2.62, 4.41, 29.58], [-2.62, 4.41, 29.58], [-0.0, 3.98, 30.51], [-2.23, 5.39, 53.3], [-0.0, 3.16, 52.88], [-2.22, 3.16, 50.74], [-0.0, 5.39, 50.74], [-2.23, 5.39, 50.79], [-0.0, 3.16, 48.62], [-2.22, 5.39, 48.08], [-0.0, 3.16, 45.66], [-2.22, 5.39, 45.12], [-0.0, 5.39, 42.99], [-2.22, 3.16, 42.99], [-0.0, 3.16, 42.99], [-2.22, 5.39, 40.85], [-0.0, 3.16, 40.32], [-2.22, 5.39, 37.89], [-0.0, 3.16, 37.36], [-2.27, 3.17, 35.25], [-0.0, 5.4, 35.21], [-2.23, 5.39, 35.21], [-0.01, 3.17, 33.11], [-2.32, 5.41, 32.61], [2.22, 5.39, 53.3], [-0.0, 7.61, 52.88], [2.22, 3.16, 50.74], [-0.0, 0.94, 50.74], [2.22, 5.39, 50.79], [-0.0, 7.61, 48.62], [2.22, 5.39, 48.08], [-0.0, 7.61, 45.66], [2.22, 5.39, 45.12], [-0.0, 0.94, 42.99], [2.22, 3.16, 42.99], [-0.0, 7.61, 42.99], [2.22, 5.39, 40.85], [-0.0, 7.61, 40.32], [2.22, 5.39, 37.89], [-0.0, 7.61, 37.36], [2.26, 3.17, 35.24], [-0.0, 0.92, 35.28], [2.23, 5.39, 35.23], [-0.0, 7.58, 33.16], [2.31, 5.42, 32.6]], "relaxed_positions_A": [[-0.0, 0.01, 7.18], [-0.0, 6.23, 7.33], [-0.0, 2.68, 7.33], [2.22, 2.23, 8.88], [-2.23, 2.23, 8.88], [2.25, 4.45, 10.41], [-2.24, 4.45, 10.41], [0.0, 0.0, 12.1], [0.0, 4.44, 12.1], [0.0, 6.67, 13.81], [0.0, 2.22, 13.81], [2.22, 2.22, 15.3], [-2.22, 2.22, 15.3], [2.22, 4.44, 16.79], [-2.22, 4.44, 16.79], [0.0, 0.0, 18.49], [0.0, 4.44, 18.49], [0.0, 6.67, 20.2], [0.0, 2.22, 20.2], [2.22, 2.22, 21.69], [-2.22, 2.22, 21.69], [2.22, 4.44, 23.17], [-2.22, 4.44, 23.17], [0.0, 0.0, 24.88], [0.0, 4.44, 24.88], [-0.0, 6.66, 26.55], [-0.0, 2.24, 26.6], [-2.19, 6.61, 28.06], [2.18, 6.61, 28.06], [2.58, 4.43, 29.58], [-2.59, 4.43, 29.58], [-0.0, 3.97, 30.5], [-2.23, 5.37, 53.32], [-0.0, 3.14, 52.9], [-2.23, 3.14, 50.77], [-0.0, 5.36, 50.77], [-2.23, 5.37, 50.82], [-0.0, 3.14, 48.64], [-2.23, 5.37, 48.11], [-0.0, 3.14, 45.68], [-2.23, 5.37, 45.15], [-0.0, 5.37, 43.02], [-2.23, 3.14, 43.02], [-0.0, 3.14, 43.02], [-2.23, 5.37, 40.88], [-0.0, 3.14, 40.35], [-2.23, 5.37, 37.92], [-0.0, 3.14, 37.39], [-2.26, 3.14, 35.26], [-0.0, 5.37, 35.23], [-2.23, 5.37, 35.23], [-0.0, 3.15, 33.11], [-2.33, 5.39, 32.62], [2.22, 5.37, 53.32], [-0.0, 7.59, 52.9], [2.22, 3.14, 50.77], [-0.0, 0.92, 50.77], [2.22, 5.37, 50.82], [-0.0, 7.59, 48.64], [2.22, 5.37, 48.11], [-0.0, 7.59, 45.68], [2.22, 5.37, 45.15], [-0.0, 0.92, 43.02], [2.22, 3.14, 43.02], [-0.0, 7.59, 43.02], [2.22, 5.37, 40.88], [-0.0, 7.59, 40.35], [2.22, 5.37, 37.92], [-0.0, 7.59, 37.39], [2.25, 3.14, 35.26], [-0.0, 0.9, 35.29], [2.23, 5.37, 35.24], [-0.0, 7.56, 33.19], [2.32, 5.39, 32.61]], "largest_force_eV_per_A": 0.022}, "notes_on_the_results": {"known_limit": "Our DFT code often warns that a k-mesh, which is shifted off Γ, lacks the crystal's symmetry. For 107 bulk crystals with that warning, the HSE06 gaps were within 0.1 eV of VASP's. Its effect on the slabs is untested. ", "warnings": ["InGaSb₂'s bare levels, and so the dipole, are those of its partly filled plane, and may be far from a real surface's. So may the line-up, where the crystals hardly bond.", "r²SCAN inverts InGaSb₂'s bands, at least with spin–orbit coupling, so its shifts are those of its p and s levels at Γ, which were told apart once beforehand. Its edges are less sure for that.", "Alone, the slab of InGaSb₂ has rearranged, moving an atom of In by 1.3 Å. Its bare levels are that slab's, and the work is measured against it."]}, "run_times": ["structure search with the learned potential PET-MAD and D3 (74 atoms): 164 s on 16 vCPUs (AMD EPYC).", "r²SCAN+rVV10 potentials and edges of a bulk crystal in our DFT code, 2 runs (4 to 7 atoms): 4 to 5 s each on 16 vCPUs (AMD EPYC).", "HSE06 band edges of a bulk crystal in our DFT code, 2 runs (4 to 7 atoms): 6 to 9 s each on 16 vCPUs (AMD EPYC).", "r²SCAN+rVV10 relaxation of a slab in our DFT code, 5 runs (32 to 74 atoms): 43 to 815 s each on 16 vCPUs (Intel Xeon).", "r²SCAN+rVV10 single point of a slab in our DFT code, 5 runs (32 to 74 atoms): 27 to 275 s each on 16 vCPUs (Intel Xeon)."]}